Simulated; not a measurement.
{"series": "Local modes of As_B–H_i in zinc-blende BAs, by charge", "what_changes": "the charge", "about": "These values are gathered from the members' own records, and the series may have further members that aren't given here. A pair of members is compared in the methods that have both. The methods disagree on it if two put it in opposite orders, each by more than any stated margin, and it's otherwise too close to tell if one is within that margin. Signs are counted likewise. A percentage is null where the mean size is within the margin. Agreement between methods doesn't show that they're right.", "quantities": [{"quantity": "the harmonic wavenumber of the highest local vibrational mode of the defect's light atoms and their neighbours, in cm⁻¹", "methods_and_checks": ["Plane-wave PAW DFT in VASP, by finite displacements, in cells of 64 to 224 sites. Each method relaxes the defect itself, on one fixed lattice. A mode counts as local only outside the host's phonon bands, so a defect with none may still vibrate faster than one whose mode lies in a gap between them. Another method's value is for the mode that is highest in r²SCAN, though it may not be that method's own highest. It's r²SCAN's value times their ratio, which may be from a smaller cell or fewer k-points. A small v is a vacancy. For modes of H, r²SCAN passed a check against 43 measured lines, mostly stretches, in Si, Ge, III–V and II–VI compounds and oxides. Taking the anharmonic fundamental where one is given, it was 3.3% off on average and 12% at worst, and its changes between defects in one host were 15% off, with the right sign in all 61 that were over 3%. Ten of those stretches have only a harmonic value, which was 5% too high on average. With the same anharmonic shifts, HSE06 was about 4% off (mostly too high), PBEsol 6% (mostly too low) and RPBE 3%."], "members": [{"member": "-1", "note": "In r²SCAN it lies 154% above the host's phonon bands. The light atom with the largest share is H (99%), which is nearest to As at 1.58 Å.", "r²SCAN": 1855.0, "HSE06": 1848.0, "PBEsol": 1685.0, "RPBE": 1725.0}, {"member": "0", "note": "In r²SCAN it lies 155% above the host's phonon bands. The light atom with the largest share is H (99%), which is nearest to As at 1.57 Å.", "r²SCAN": 1863.0, "HSE06": 1871.0, "PBEsol": 1708.0, "RPBE": 1742.0}, {"member": "+1", "note": "In r²SCAN it lies 182% above the host's phonon bands. The light atom with the largest share is H (99%), which is nearest to As at 1.53 Å.", "r²SCAN": 2061.0, "HSE06": 2072.0, "PBEsol": 1914.0, "RPBE": 1944.0}], "agreement": {"margin": 10.0, "all methods": {"on_each_member's_sign": {"agree": 3, "disagree": 0}, "on_each_pair's_order": {"agree": 2, "disagree": 0, "too_close_to_tell": 1}}, "HSE06 against r²SCAN": {"on_each_member's_sign": {"agree": 3, "disagree": 0}, "on_each_pair's_order": {"agree": 2, "disagree": 0, "too_close_to_tell": 1}, "mean_difference": 4.0, "mean_absolute_difference_as_percent_of_the_mean_size": 0.4, "mean_absolute_difference_in_changes_between_members_as_percent_of_their_mean_size": 8.7}, "PBEsol against r²SCAN": {"on_each_member's_sign": {"agree": 3, "disagree": 0}, "on_each_pair's_order": {"agree": 2, "disagree": 0, "too_close_to_tell": 1}, "mean_difference": -157.0, "mean_absolute_difference_as_percent_of_the_mean_size": 8.2, "mean_absolute_difference_in_changes_between_members_as_percent_of_their_mean_size": 11.2}, "RPBE against r²SCAN": {"on_each_member's_sign": {"agree": 3, "disagree": 0}, "on_each_pair's_order": {"agree": 2, "disagree": 0, "too_close_to_tell": 1}, "mean_difference": -123.0, "mean_absolute_difference_as_percent_of_the_mean_size": 6.4, "mean_absolute_difference_in_changes_between_members_as_percent_of_their_mean_size": 6.3}}}]}